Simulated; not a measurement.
{"material": "amorphous Sb₁₇Ge₁₆Se₆₇", "family": "chalcogenide glasses", "design": {"Ge": 16, "As": 0, "Sb": 17, "Si": 0, "Ga": 0, "chalcogens": {"Se": 100}}, "nominal_atomic_percent": {"Sb": 17, "Ge": 16, "Se": 67.0}, "method": "One small cell of this glass, which a learned potential quenched from the melt. r²SCAN-D3 in the DFT code relaxed the atoms without spin, in a cell whose volume the potential had set, and HSE06 was run on the result. A gap lies between a cell's highest filled and lowest empty levels at Γ. The gap without tail states leaves about four orbitals per hundred atoms out of each band. The formation energy is from the elements' crystals, with no correction. The quench is many orders of magnitude faster than any real melt's, and the glass has no hydrogen or pores, so a deposited film may be denser or lighter. This composition may crystallise or unmix when it is really melted. In tests r²SCAN-D3 lowered the potential's resting cells by 20 to 75 meV/atom, so the potential's structures are approximate.", "check_against_measurements": "None of these values has been checked against measurements.", "atoms_in_the_cell": {"Ge": 13, "Sb": 14, "Se": 55}, "shows_crystalline_order": false, "formation_energy_ev_per_atom": -0.17, "relaxation": {"converged": true, "steps": 18, "energy_change_ev": -1.4, "largest_force_left_ev_per_angstrom": 0.046}, "structure_from_the_learned_potential": {"cubic_cell_side_angstrom": 13.69, "positions_angstrom": {"Ge": [[12.981, 4.565, 6.703], [6.743, 3.877, 6.233], [1.031, 8.866, 0.515], [11.081, 1.384, 6.474], [5.309, 2.341, 9.463], [12.589, 3.156, 0.14], [5.924, 9.41, 9.459], [6.429, 1.369, 12.696], [10.979, 5.772, 1.434], [3.56, 0.219, 7.984], [0.069, 10.829, 3.43], [7.025, 7.977, 12.663], [1.425, 6.441, 8.847]], "Sb": [[3.949, 7.487, 1.445], [10.873, 11.563, 7.586], [3.569, 11.201, 5.153], [0.42, 1.181, 4.956], [9.982, 2.348, 11.399], [12.593, 11.236, 12.363], [9.588, 4.365, 4.531], [11.413, 12.863, 1.966], [8.484, 7.609, 2.836], [4.867, 4.159, 3.125], [2.959, 8.192, 11.24], [0.403, 1.639, 10.948], [5.508, 0.519, 2.173], [5.903, 10.578, 1.797]], "Se": [[3.654, 9.496, 8.957], [12.819, 4.443, 2.092], [5.49, 13.649, 9.338], [12.887, 6.875, 6.125], [5.615, 8.633, 3.515], [5.698, 6.221, 13.597], [11.1, 7.543, 2.967], [9.318, 13.558, 6.955], [10.865, 6.09, 12.756], [10.446, 2.174, 0.265], [11.432, 9.771, 10.506], [8.686, 5.088, 1.876], [8.559, 8.914, 0.554], [4.47, 3.971, 5.704], [11.377, 10.881, 3.645], [1.82, 6.713, 13.488], [1.821, 13.111, 10.949], [7.401, 12.242, 3.018], [8.337, 7.043, 10.902], [0.538, 8.118, 10.26], [2.358, 10.358, 12.987], [11.739, 0.577, 10.594], [0.306, 12.466, 1.717], [4.052, 0.03, 5.672], [7.871, 5.943, 5.692], [0.585, 1.564, 13.549], [11.619, 1.505, 4.152], [1.153, 8.762, 2.913], [0.972, 11.43, 5.557], [12.456, 9.061, 0.07], [13.192, 0.794, 7.359], [6.054, 9.976, 11.776], [3.579, 11.704, 2.587], [9.844, 9.368, 6.531], [0.055, 4.509, 8.921], [1.779, 12.479, 8.685], [6.944, 7.308, 9.015], [3.381, 2.213, 2.318], [10.362, 11.913, 13.477], [1.481, 7.266, 6.595], [8.15, 0.499, 11.309], [7.217, 3.431, 8.534], [3.123, 2.516, 8.494], [0.904, 3.721, 5.178], [12.642, 4.698, 12.013], [6.803, 11.083, 7.931], [7.212, 2.213, 1.066], [5.187, 3.137, 11.69], [7.57, 9.71, 6.161], [3.453, 5.863, 9.867], [10.698, 3.677, 7.184], [7.882, 2.409, 4.746], [2.901, 5.811, 3.11], [5.005, 13.317, 13.437], [9.696, 11.201, 9.887]]}}, "structure_relaxed_by_dft": {"cubic_cell_side_angstrom": 13.69, "positions_angstrom": {"Ge": [[13.112, 4.381, 6.55], [6.793, 4.07, 6.485], [0.945, 8.735, 0.192], [11.314, 1.123, 6.223], [5.332, 2.338, 9.726], [12.611, 3.426, 0.219], [5.989, 9.732, 9.267], [6.647, 1.26, 12.902], [10.73, 5.866, 1.599], [3.478, 0.155, 8.427], [13.623, 10.768, 3.153], [7.065, 8.271, 12.547], [1.453, 6.405, 8.585]], "Sb": [[3.885, 7.347, 1.008], [10.977, 11.434, 7.48], [3.415, 11.28, 5.197], [0.641, 0.919, 4.87], [10.142, 2.298, 11.472], [12.523, 11.125, 12.308], [9.633, 4.21, 4.611], [11.035, 12.757, 1.899], [8.275, 7.712, 3.048], [5.201, 4.151, 3.291], [3.113, 8.213, 10.861], [0.517, 1.98, 11.076], [5.598, 0.199, 2.254], [5.535, 10.361, 2.043]], "Se": [[3.762, 9.628, 8.629], [12.646, 4.658, 2.222], [5.607, 13.662, 9.512], [12.934, 6.612, 5.694], [5.285, 8.469, 3.669], [5.694, 6.396, 13.047], [10.944, 7.683, 3.012], [9.471, 13.438, 6.663], [10.316, 5.778, 12.93], [10.641, 2.114, 0.343], [11.309, 9.794, 10.386], [8.409, 5.229, 2.104], [8.321, 9.069, 0.744], [4.606, 4.512, 5.812], [11.321, 10.849, 3.717], [1.796, 6.607, 13.231], [1.872, 13.519, 11.518], [6.912, 12.004, 3.634], [8.495, 7.536, 10.758], [0.694, 8.2, 9.913], [2.284, 10.298, 12.824], [11.958, 0.621, 10.721], [13.674, 12.56, 1.584], [3.541, 0.095, 6.045], [8.289, 5.902, 6.069], [0.92, 2.267, 13.662], [11.839, 1.431, 3.964], [1.053, 8.738, 2.611], [0.8, 11.19, 5.344], [12.371, 8.814, 13.427], [13.333, 0.498, 7.256], [6.131, 10.292, 11.618], [3.351, 11.973, 2.671], [9.8, 9.232, 6.57], [13.546, 4.66, 8.834], [1.771, 12.52, 9.417], [6.804, 7.496, 9.148], [3.833, 1.937, 2.961], [10.242, 11.751, 13.349], [1.514, 6.893, 6.223], [8.287, 0.431, 11.43], [7.057, 3.722, 8.819], [3.174, 2.517, 8.764], [1.201, 3.433, 5.284], [12.4, 5.044, 12.152], [6.846, 11.344, 7.616], [7.456, 1.855, 1.365], [5.395, 3.063, 11.989], [7.607, 9.834, 5.985], [3.56, 5.863, 9.346], [10.898, 3.389, 7.026], [7.777, 2.422, 5.036], [3.096, 5.263, 2.342], [5.142, 13.189, 13.517], [9.715, 11.375, 9.695]]}}, "run_times": ["a learned potential's quench at 0.5 K/ps in LAMMPS, 4 melts to a run, 4 runs (400 atoms): 5,099 to 5,782 s each on 4 vCPUs (AMD EPYC, Intel Xeon).", "a learned potential's quench of 6 small cells in LAMMPS (81 atoms): 188 s on 4 vCPUs (AMD EPYC).", "r²SCAN-D3 relaxation, 6 runs (81 to 82 atoms): 154 to 469 s each on 16 vCPUs (AMD EPYC, Intel Xeon).", "r²SCAN-D3 single point, 6 runs (81 to 82 atoms): 14 to 42 s each on 16 vCPUs (Intel Xeon).", "HSE06 single point, 6 runs (81 to 82 atoms): 44 to 81 s each on 16 vCPUs (Intel Xeon)."]}